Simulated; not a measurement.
{"formula": "CaLaB5O10", "space_group": "P2_1/c", "property": "Bader charges", "method": {"name": "r²SCAN, with Bader's analysis of the density", "program": "our DFT code", "known_error": "In our tests on over 100 crystals, our DFT code's and VASP's mean charges of an element differed by 0.01 e in the median, and by about 0.3 e at most, in perchlorates, where our DFT code's match a calculation with all the electrons."}, "notes": ["Sites are numbered by element in the order of the structure's list, and are given only where an element's atoms differ by 0.05 e or more.", "A Bader charge is not an oxidation state: in a salt it's usually smaller, and in an alloy it also counts how the atoms share the space.", "Our own script averages the atoms' charges, and gives any maximum of the density on a bond between two like atoms of a non-metal or metalloid to those atoms.", "The remaining notes are on the crystal's structure and ground state.", "The gap in r²SCAN is typically 20 to 30% too narrow, by our tests."], "structure": {"cell": {"a": 8.818, "b": 7.974, "c": 13.027, "beta": 132.37}, "sites": [["Ca", "4e", 0.007, 0.0891, 0.1201], ["La", "4e", 0.4653, 0.6807, 0.7689], ["B", "4e", 0.0309, 0.6717, 0.094], ["B", "4e", 0.1608, 0.0826, 0.7403], ["B", "4e", 0.2246, 0.5279, 0.9431], ["B", "4e", 0.3518, 0.1031, 0.9965], ["B", "4e", 0.4133, 0.169, 0.3986], ["O", "4e", 0.0513, 0.6409, 0.8619], ["O", "4e", 0.0835, 0.6727, 0.5836], ["O", "4e", 0.1689, 0.1219, 0.483], ["O", "4e", 0.1925, 0.5661, 0.19], ["O", "4e", 0.2093, 0.0337, 0.8679], ["O", "4e", 0.2747, 0.0306, 0.3615], ["O", "4e", 0.2991, 0.221, 0.771], ["O", "4e", 0.365, 0.0497, 0.1015], ["O", "4e", 0.4081, 0.6053, 0.0781], ["O", "4e", 0.475, 0.2323, 0.0174]], "relaxed_in": "r²SCAN", "starting_structure": "a guess, made by putting other elements into another crystal's structure, and relaxing or resizing it with learned potentials"}, "values": {"mean_charges_e": {"Ca": 1.63, "La": 2.29, "B": 2.43, "O": -1.61}, "charges_of_unlike_sites_e": {"O1": -1.63, "O2": -1.57, "O3": -1.62, "O4": -1.62, "O5": -1.63, "O6": -1.62, "O7": -1.59, "O8": -1.56, "O9": -1.6, "O10": -1.62}, "mean_basin_volumes_Å3": {"Ca": 11.4, "La": 17.9, "B": 1.3, "O": 13.3}}, "ground_state": {"method": "r²SCAN", "program": "our DFT code", "energy_above_hull_meV_per_atom": 0, "magnetic_order": "none"}, "run_times": {"this_property": ["Our DFT code, r²SCAN single point with Bader charges (68 atoms, 75 k-points): 75 s on 16 vCPUs (AMD EPYC)."]}}